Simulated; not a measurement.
{"formula": "CsTlSeO3", "space_group": "P-3m1", "property": "band gap", "method": {"name": "HSE06, without phonons or spin–orbit coupling, but for the values that name the coupling", "program": "dft", "known_error": "In our tests on 56 compounds of Tl, Pb or Bi, HSE06 without spin–orbit coupling missed the measured gap by 0.5 eV on average, and was usually too wide."}, "notes": ["HSE06's band edges were sought on its k-mesh, at points where the ground state's bands lie at or near their edges, and where its own levels pointed to a narrower gap. So a place that symmetry doesn't fix is usually taken from those bands, and is only rough.", "The change that spin–orbit coupling makes to the gap is from HSE06 made self-consistent with it.", "In our tests on 16 gaps under 4 eV, HSE06 with the coupling was 0.2 eV narrower than measured on average, and it can be 1 eV narrower in an ionic crystal.", "Coordinates of k are in the reciprocal axes of the conventional cell."], "values": {"band_gap_eV": 3.84, "gap_type": "indirect, but nearly direct", "valence_top_at": "near k = (0, 0, 0.32)", "conduction_bottom_at": "Γ", "least_direct_gap_eV": 3.87, "least_direct_gap_at": "Γ", "band_gap_with_spin_orbit_eV": 3.59, "least_direct_gap_with_spin_orbit_eV": 3.62}, "structure": {"cell": {"a": 6.397, "c": 7.539}, "sites": [["Cs", "2d", "1/3", "2/3", 0.1572], ["Tl", "1a", 0, 0, 0], ["Tl", "1b", 0, 0, 0.5], ["Se", "2d", "1/3", "2/3", 0.6685], ["O", "6i", 0.1941, 0.8059, 0.764]], "relaxed_in": "r²SCAN", "starting_structure": "a guess, made by putting other elements into another crystal's structure, and relaxing or resizing it with learned potentials"}, "ground_state": {"method": "r²SCAN", "program": "dft", "energy_above_hull_meV_per_atom": 6, "band_gap_eV": 3.19, "band_gap_with_spin_orbit_eV": 2.92, "magnetic_order": "none"}, "notes_on_the_results": {"notes": ["At their nearest, the two edges' k-points lie 0.27 Å⁻¹ apart."]}, "run_times": {"this_property": ["HSE06 single point with band energies, 2 runs (12 atoms, 18 k-points): 8 s (bands at 2 k-points) and 18 s (bands at 3 k-points) on 16 vCPUs.", "HSE06+SOC single point with band energies (12 atoms, 18 k-points, bands at 2 k-points): 44 s on 16 vCPUs (AMD EPYC).", "Together these used 19 vCPU-minutes."]}}